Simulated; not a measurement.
{"title": "Ordered monolayers of R–NH₂ (R = 1H,1H,2H,2H-perfluorodecyl) on bare tetragonal SrTiO₃(001), SrO-ended", "method": "Plane-wave PAW DFT in VASP 6.6.1, at 0 K with no vibrations. rev-vdW-DF2 relaxed the structures, and r²SCAN+rVV10, optB88-vdW and BEEF-vdW are single points on those. The three vdW-DFs use VASP's recommended PAW datasets at 500 eV, and r²SCAN+rVV10 harder ones at 600 eV. The single points have real-space projectors, a dipole correction and on a metal a finer mesh of k-points than the relaxations. Smearing is Gaussian, of 0.15 eV on a metal and otherwise 0.03, and energies are extrapolated to none. At each density, rigid molecules with extended chains were packed from random starts, the learned potential PET-MAD-S with D3 relaxed and varied the best of those, and DFT relaxed the lowest few. The free molecule is the lowest of up to four conformers, with its chain extended. A second search on the potential began from the lowest arrangements of the heads and their protons that it had found with ethyl tails.", "known_errors": "This kind of calculation missed our marks against measured monolayers, each of which was compared at its measured density, or else at the one with the lowest energy per molecule. For 33 layers the change of work function was off by 0.5 to 0.6 eV (69 to 87%, by the functional), mostly too negative, which is about as poor as guessing one value. Only 8 of those were measured from a clean face, and there rev-vdW-DF2 was off by 0.4 eV (56%). The tilts of 22 were off by 23° (109%), mostly too large. The thicknesses of 13 were off by 18%, and the densities of 18 by 19%, both mostly too small. The energies are unchecked. A second, harder search of 55 random layers found a packing over 0.1 eV lower for 3 of them, by up to 0.3 eV (16%). It moved their changes of work function, which depend strongly on the packing, by about 0.14 eV (12%) on average, and by up to 1.6 eV. Finer k-points moved 16 layers' energies by at most 0.02 eV (0.3% on average). The layer is a perfect crystal with at most three molecules in its cell, on a flat face. So small a cell can space the heads unevenly, which overstates a layer's crowding. A real layer has disordered chains, domains and pinholes, and may rebuild the face, as thiolates do on Cu, Ag and Au by binding adatoms. The search started from the stated form of the head, with acidic protons free to move, so another form may be lower. No barrier to forming the layer, or to its falling apart, was calculated. The energies leave out the entropy that a gas loses on binding, and any solvent, so they don't by themselves say which density forms. ", "face": {"name": "bare tetragonal SrTiO₃(001), SrO-ended", "made": "The slab was cut from the bulk crystal, with 5 planes, of which the lowest 2 are held. Its back is bare and relaxed. It keeps the lattice constants of r²SCAN+rVV10, and was relaxed again in each layer's own cell.", "caveat": "This slab is the plain cut of the crystal's low-temperature form, and leaves out any reconstruction of the real face.", "known_error": "This slab is thin: with four more planes, one layer's change of work function grew by 0.29 eV (12%), and the energy moved by at most 0.05 eV (4%). "}, "molecule": {"formula": "C₁₀H₆F₁₇N", "smiles": "NCCC(F)(F)C(F)(F)C(F)(F)C(F)(F)C(F)(F)C(F)(F)C(F)(F)C(F)(F)F", "R": "1H,1H,2H,2H-perfluorodecyl"}, "equation": "R–NH₂ → RNH₂*", "notation": "* marks what is on the face, and a negative energy is downhill from the clean face and the gas. A tilt is from the face's normal, and the thickness runs from the clean face's highest atom to each molecule's highest, both other than H, and is averaged over the cell's molecules. The change of work function is that of the vacuum level over the face, against that under the slab. It leaves out band bending.", "layers": [{"molecules_per_nm²": 3.3, "area_per_molecule_Å²": 30.3, "molecules_in_the_cell": 1, "k_points": "3×3", "energy_of_the_equation_per_molecule_eV": {"rev-vdW-DF2": -1.26, "r²SCAN+rVV10": -1.51, "optB88-vdW": -1.84, "BEEF-vdW": -1.3}, "energy_per_area_in_rev-vdW-DF2_eV_per_nm²": -4.2, "change_of_work_function_eV": {"rev-vdW-DF2": -0.35, "r²SCAN+rVV10": -0.3, "optB88-vdW": -0.35, "BEEF-vdW": -0.36}, "tilt_of_each_tail_degrees": [39], "thickness_Å": 13.1, "gauche_bonds_within_the_cell's_tails": 0, "each_molecule's_bonds_to_the_face_Å": ["N–Sr 2.74"], "packings_relaxed_with_the_potential": 218, "DFT's_other_packings_above_it_eV_per_molecule": [0.0, 0.06]}, {"molecules_per_nm²": 2.2, "area_per_molecule_Å²": 45.4, "molecules_in_the_cell": 2, "k_points": "2×2", "energy_of_the_equation_per_molecule_eV": {"rev-vdW-DF2": -1.37, "r²SCAN+rVV10": -1.58, "optB88-vdW": -1.85, "BEEF-vdW": -1.32}, "energy_per_area_in_rev-vdW-DF2_eV_per_nm²": -3.0, "change_of_work_function_eV": {"rev-vdW-DF2": -0.25, "r²SCAN+rVV10": -0.2, "optB88-vdW": -0.25, "BEEF-vdW": -0.26}, "tilt_of_each_tail_degrees": [50, 60], "thickness_Å": 10.1, "gauche_bonds_within_the_cell's_tails": 1, "each_molecule's_bonds_to_the_face_Å": ["N–Sr 2.70, F–Sr 2.72", "N–Sr 2.70"], "packings_relaxed_with_the_potential": 236, "DFT's_other_packings_above_it_eV_per_molecule": [0.0, 0.02, 0.06]}, {"molecules_per_nm²": 1.65, "area_per_molecule_Å²": 60.6, "molecules_in_the_cell": 1, "k_points": "3×2", "energy_of_the_equation_per_molecule_eV": {"rev-vdW-DF2": -1.44, "r²SCAN+rVV10": -1.66, "optB88-vdW": -1.95, "BEEF-vdW": -1.38}, "energy_per_area_in_rev-vdW-DF2_eV_per_nm²": -2.4, "change_of_work_function_eV": {"rev-vdW-DF2": 0.1, "r²SCAN+rVV10": 0.15, "optB88-vdW": 0.1, "BEEF-vdW": 0.08}, "tilt_of_each_tail_degrees": [68], "thickness_Å": 8.5, "gauche_bonds_within_the_cell's_tails": 1, "each_molecule's_bonds_to_the_face_Å": ["N–Sr 2.72, F–Sr 2.98"], "packings_relaxed_with_the_potential": 239, "DFT's_other_packings_above_it_eV_per_molecule": [0.01, 0.01, 0.03]}], "between_the_densities": {"molecules_per_nm²_with_the_lowest_energy_per_molecule": {"rev-vdW-DF2": 1.65, "r²SCAN+rVV10": 1.65, "optB88-vdW": 1.65, "BEEF-vdW": 1.65}, "one_density_is_within_0.05_eV_of_the_lowest_in_every_method": true, "energy_of_each_added_molecule_eV": {"from 1.65 to 2.20 per nm²": {"rev-vdW-DF2": -1.2, "r²SCAN+rVV10": -1.3, "optB88-vdW": -1.5, "BEEF-vdW": -1.2}, "from 2.20 to 3.30 per nm²": {"rev-vdW-DF2": -1.0, "r²SCAN+rVV10": -1.4, "optB88-vdW": -1.8, "BEEF-vdW": -1.3}}, "note": "An added molecule's energy is a small difference between two layers, which magnifies their errors several times."}, "structure_of_one_layer": {"molecules_per_nm²": 3.3, "cell_Å": [[5.502, 0.0, 0.0], [0.0, 5.502, 0.0], [0.0, 0.0, 42.0]], "atoms_Å": ["Sr 2.75 0.00 1.19 held", "Sr 5.50 2.75 1.19 held", "O 5.50 0.00 1.00 held", "O 2.75 2.75 1.00 held", "Ti 2.75 2.75 2.92 held", "Ti 5.50 0.00 2.92 held", "O 1.31 1.44 2.95 held", "O 4.19 4.06 2.96 held", "O 4.06 1.31 2.96 held", "O 1.44 4.19 2.95 held", "Sr 5.50 2.75 4.94", "Sr 2.75 -0.00 4.94", "O 2.74 2.75 4.94", "O 0.01 0.00 4.94", "Ti 5.51 -0.01 6.94", "Ti 2.75 2.75 6.95", "O 4.05 4.20 6.90", "O 1.45 1.30 6.92", "O 1.30 4.05 6.92", "O 4.19 1.44 6.90", "Sr 2.77 0.00 8.68", "Sr 5.50 2.72 8.71", "O 5.48 0.01 8.90", "O 2.76 2.76 8.89", "N -0.03 3.04 11.43", "C 0.96 4.10 11.65", "C 0.94 4.68 13.07", "C 2.18 5.44 13.43", "F 2.43 6.47 12.53", "F 3.29 4.61 13.36", "C 2.11 6.07 14.86", "F 1.21 7.10 14.80", "F 1.62 5.11 15.71", "C 3.44 6.61 15.48", "F 4.33 5.58 15.56", "F 3.94 7.57 14.63", "C 3.29 7.23 16.92", "F 2.42 8.28 16.85", "F 2.77 6.27 17.74", "C 4.62 7.75 17.56", "F 5.14 8.72 16.76", "F 5.50 6.70 17.62", "C 4.47 8.33 19.02", "F 3.96 7.36 19.83", "F 3.60 9.39 18.97", "C 5.80 8.84 19.66", "F 6.68 7.80 19.73", "F 6.32 9.83 18.88", "C 5.67 9.41 21.11", "F 5.23 8.47 21.97", "F 6.89 9.82 21.51", "F 4.83 10.47 21.15", "H -0.98 3.37 11.63", "H 0.15 2.24 12.04", "H 0.74 4.89 10.90", "H 1.95 3.67 11.41", "H 0.07 5.34 13.21", "H 0.84 3.86 13.81"]}, "run_times": ["rev-vdW-DF2 relaxation of a molecule in VASP, with the learned potential PET-MAD-S choosing the steps, 2 runs (34 atoms): 573 to 950 s each on 32 vCPUs (AMD EPYC, Intel Xeon).", "single points of a molecule in VASP, in rev-vdW-DF2, optB88-vdW, BEEF-vdW (34 atoms): 1,063 s on 32 vCPUs (AMD EPYC).", "single points of a molecule in VASP, in r²SCAN+rVV10 (34 atoms): 461 s on 32 vCPUs (AMD EPYC).", "search over packings with the learned potential PET-MAD-S and D3, 12 runs (34 to 82 atoms): 114 to 670 s each on 16 vCPUs (AMD EPYC, Intel Xeon).", "rev-vdW-DF2 relaxation in VASP, with the learned potential PET-MAD-S choosing the steps, 13 runs (58 to 140 atoms): 490 to 5,727 s each on 32 vCPUs (AMD EPYC, Intel Xeon).", "rev-vdW-DF2 relaxation in VASP, with the learned potential PET-MAD-S choosing the steps, 5 runs (24 to 48 atoms): 331 to 1,427 s each on 16 vCPUs (AMD EPYC, Intel Xeon).", "single points in VASP, in rev-vdW-DF2, optB88-vdW, BEEF-vdW, 4 runs (58 to 140 atoms): 435 to 2,420 s each on 32 vCPUs (AMD EPYC, Intel Xeon).", "single points in VASP, in r²SCAN+rVV10, 6 runs (24 to 140 atoms): 403 to 4,500 s each on 32 vCPUs (AMD EPYC, Intel Xeon).", "single points in VASP, in rev-vdW-DF2, with spin, 3 runs (58 to 140 atoms): 309 to 2,351 s each on 32 vCPUs (AMD EPYC, Intel Xeon).", "single points in VASP, in rev-vdW-DF2, optB88-vdW, BEEF-vdW, 2 runs (24 to 48 atoms): 655 to 1,416 s each on 16 vCPUs (AMD EPYC).", "search over packings with the learned potential PET-MAD-S and D3, 6 runs (92 to 140 atoms): 400 to 1,430 s each on 32 vCPUs (AMD EPYC)."]}